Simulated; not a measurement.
{"formula": "Cm6WO12", "space_group": "R-3", "property": "magnetic ground state among collinear orders", "method": {"name": "r²SCAN", "program": "dft", "known_error": "On compounds of Ce, Yb and the actinides in our tests, it told rightly whether a magnet has a net moment or is an antiferromagnet in 29 of 41, and gave moments to 30 of 43 that have no magnetic order."}, "notes": ["The moments are spins alone, and a site's is that within a sphere whose radius is about 0.4 of its atom's shortest bond.", "The values with spin–orbit coupling rest on a further run, with no atom moved and the spins started along c. All the others leave it out.", "Nearly all the compounds of Cm from which the hull is built are copies of like elements' compounds, so a missing competing phase is likelier than usual.", "The fillings of the 5f orbitals in these states weren't compared, so some of the difference between them may not be a coupling of the spins.", "The gap in r²SCAN is typically 20 to 30% too narrow, by our tests.", "With spin–orbit coupling a gap in r²SCAN is usually too narrow, so it needn't be nearer the real one than the gap without."], "caution": "Some of these results are doubtful; see the notes after them.", "values": {"magnetic_order": "antiferromagnetic", "kind_of_order_is_decided_in_this_method": true, "net_moment_μB_per_formula_unit": 0.0, "site_moments_μB": {"Cm": [6.29, -6.29]}, "with_spin_orbit": {"sizes_of_spin_moments_μB": {"Cm": 6.11}}, "without_it_on_the_same_k_points": {"sizes_of_spin_moments_μB": {"Cm": 6.29}}, "list_of_orders": [{"order": "the ground state's order (spins opposed in all of the Cm–Cm pairs at 3.69 Å, none at 3.71 Å and all at 3.75 Å)", "energy_meV_per_magnetic_atom": -28}, {"order": "spins opposed in 2/3 of the Cm–Cm pairs at 3.69 Å, 2/3 at 3.71 Å and 2/3 at 3.75 Å", "energy_meV_per_magnetic_atom": -27}, {"order": "spins opposed in half of the Cm–Cm pairs at 3.69 Å, all at 3.71 Å and 2/3 at 3.75 Å", "energy_meV_per_magnetic_atom": -26}, {"order": "spins opposed in 2/3 of the Cm–Cm pairs at 3.69 Å, 2/3 at 3.71 Å and 1/3 at 3.75 Å", "energy_meV_per_magnetic_atom": -25}, {"order": "parallel spins", "energy_meV_per_magnetic_atom": 0}]}, "structure": {"cell": {"a": 10.066, "c": 9.625}, "sites": [["Cm", "18f", 0.0464, 0.2571, 0.6457], ["W", "3a", 0, 0, 0], ["O", "18f", 0.0369, 0.2243, 0.4021], ["O", "18f", 0.0382, 0.1781, 0.8906]], "relaxed_in": "r²SCAN", "starting_structure": "a guess, made by putting other elements into another crystal's structure, with its cell estimated from like compounds, by learned potentials and a fit to DFT's volumes"}, "ground_state": {"method": "r²SCAN", "program": "dft", "energy_above_hull_meV_per_atom": 0}, "notes_on_the_results": {"notes": ["By their coarse meshes of k-points, the list's energies can be several meV off.", "Spins are opposed in all of the Cm–Cm pairs at 3.69 Å and in none at 3.71 Å.", "This is the lowest state found from 15 collinear starts. The list's distances and energies, per Cm, are from rougher runs with fewer k-points, on the structure relaxed from parallel spins. With the full k-points, and relaxed only where that promised a gain, this state lies 28 meV per Cm below parallel spins. Relaxing this order promised next to no gain, so its structure is the one to which the parallel start relaxed. The list leaves out further states, from −25 up."]}}